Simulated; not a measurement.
{"formula": "Ba4Cr2NbS9", "space_group": "P321", "property": "Bader charges", "method": {"name": "r²SCAN, with Bader's analysis of the density", "program": "our DFT code", "known_error": "In our tests on over 100 crystals, our DFT code's and VASP's mean charges of an element differed by 0.01 e in the median, and by about 0.3 e at most, in perchlorates, where our DFT code's match a calculation with all the electrons."}, "notes": ["Sites are numbered by element in the order of the structure's list, and are given only where an element's atoms differ by 0.05 e or more.", "A Bader charge is not an oxidation state: in a salt it's usually smaller, and in an alloy it also counts how the atoms share the space.", "Our own script averages the atoms' charges, and gives any maximum of the density on a bond between two like atoms of a non-metal or metalloid to those atoms.", "The remaining notes are on the crystal's structure and ground state.", "r²SCAN can choose the wrong magnetic order, or give one to a crystal that really has none."], "caution": "The crystal's structure or ground state is in some doubt; see the notes after the results.", "values": {"mean_charges_e": {"Ba": 1.5, "Cr": 1.39, "Nb": 1.84, "S": -1.18}, "charges_of_unlike_sites_e": {"S1": -1.19, "S2": -1.17, "S3": -1.24, "S4": -1.12, "S5": -1.2}, "mean_basin_volumes_Å3": {"Ba": 26.2, "Cr": 9.6, "Nb": 14.2, "S": 27.8}}, "structure": {"cell": {"a": 11.971, "c": 9.377}, "sites": [["Ba", "3e", 0.3782, 0, 0], ["Ba", "3f", 0.3168, 0, 0.5], ["Ba", "6g", 0.0444, 0.7072, 0.2433], ["Cr", "2c", 0, 0, 0.3336], ["Cr", "2d", "1/3", "2/3", 0.101], ["Cr", "2d", "1/3", "2/3", 0.4356], ["Nb", "1a", 0, 0, 0], ["Nb", "2d", "1/3", "2/3", 0.7554], ["S", "3f", 0.8444, 0, 0.5], ["S", "6g", 0.014, 0.1648, 0.8234], ["S", "6g", 0.1643, 0.5196, 0.2671], ["S", "6g", 0.188, 0.6889, 0.5878], ["S", "6g", 0.1872, 0.6877, 0.9416]], "relaxed_in": "r²SCAN", "starting_structure": "a guess, made by putting other elements into another crystal's structure, and relaxing or resizing it with learned potentials"}, "ground_state": {"method": "r²SCAN", "program": "our DFT code", "energy_above_hull_meV_per_atom": 0, "magnetic_order": "ferrimagnetic", "kind_of_order_is_decided_in_this_method": false}, "notes_on_the_results": {"notes": ["The remaining notes are on the crystal's structure and ground state.", "The magnetic order is undecided, since the lowest states are too close to rank with confidence.", "Without a U, the gap in r²SCAN of a compound with moments on an open d shell can be several times too narrow."]}, "run_times": {"this_property": ["Our DFT code, r²SCAN single point with Bader charges (48 atoms, 48 k-points, spin-polarised): 3.7 min on 16 vCPUs (AMD EPYC)."]}}